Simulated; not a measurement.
{"material": "Pm-3m ZrRu(110) on I4/mmm K₂HgO₂(001)", "family": "metals on semiconductors and insulators", "design": {"substrate": "K2HgO2", "film": "ZrRu", "fit": 1}, "method": "One abrupt interface between two stoichiometric slabs in vacuum, at 0 K, with the film strained to the substrate. Indices are on the axes of each space group's standard setting. Each crystal was relaxed beforehand in r²SCAN+rVV10 in VASP. The learned potential PET-MAD ranked its faces and endings, and with D3 chose the arrangement, and but for magnetic metals and some other magnets set the film's thinning and inner displacements and each slab's far face, which DFT holds as they are. r²SCAN+rVV10 in our DFT code (PAW, 480 eV, dipole correction) relaxed up to 6 Å on each side of the interface, and the same atoms of each slab alone, for up to three pairs of endings. The values are those of the pair with the highest work of separation less the cost of its two cuts, which is the potential's less what the bare slabs gain in DFT. Band edges are those of the unstrained bulk crystals in HSE06, plus any spin–orbit shift from r²SCAN in VASP, lined up by the atoms' potentials in each slab's middle, and followed to the interface along any field there.", "check_against_measurements": {"summary": "The barriers were compared with published measurements on 249 pairs, whatever face was measured and with a pair's two barriers related by its measured gap, and were 0.45 eV off for electrons and 0.53 for holes (root mean square), with the largest misses on wide gaps. Their differences between two substrates under one metal beat predicting none, though for electrons only narrowly without the gaps of over 5 eV, but those between two metals on one substrate didn't: they were 0.44 eV off against 0.38, though 70% of those measured at 0.2 eV or more had the right sign. The works were compared with those of 62 pairs, mostly from liquid drops on ceramics or glass and then raised by 28% (the median by which the solid metals' calculated surface energies exceed their liquids' measured surface tensions), and were 0.76 J/m² too high on average, most of all on nitrides, SiC and diamond, and their differences were worse than predicting none (1.04 against 0.54 J/m²). The dipole is unchecked. Where two metals' barriers were calculated to differ by 0.65 eV or more, the measured difference was typically a third of that, so a ranking of metals is the calculation's, and may not hold in real contacts. The 25 electron barriers that were calculated at 0.6 eV or less, with 1.5 eV or more for holes, were 0.5 eV too low on average. About a fifth of the library was added after this comparison: most of its magnets, ordered alloys and semimetals, every crystal of over 24 atoms, and those with Pr, Nd or a noble gas. Eleven electron barriers with those metals, seven of them Cr's, were then 0.77 eV off, or 0.43 without Cr on BN, which was 2.2 eV too low. Three more were stopped unfinished.", "properties": {"electron barrier": {"bar": "missed, with an error in a change of substrate of 0.63 eV, against a bar of 0.40 and 1.31 for predicting no change", "least_change_taken_as_resolved": "0.65 eV"}, "hole barrier": {"bar": "missed, with an error in a change of substrate of 0.80 eV, against a bar of 0.40 and 1.71 for predicting no change", "least_change_taken_as_resolved": "0.8 eV"}}, "failed": {"a barrier's change between two metals on one substrate": "an error of 0.44 eV, against a bar of 0.40 and 0.38 for predicting no change", "work of separation": "an error in a change of 1.04 J/m², against a bar of 0.45 and 0.54 for predicting no change"}}, "known_limit": "Against measurements of liquid metals on crystals with a gap, this method's works of separation did worse than predicting no change. They are those of ideal, clean faces, and can be many times the measured ones, above all on diamond, SiC and nitrides. Our DFT code often warns that a k-mesh, which is shifted off Γ, lacks the crystal's symmetry. For 107 bulk crystals with that warning, the HSE06 gaps were within 0.1 eV of VASP's. Its effect on the slabs is untested.", "warnings": ["Nothing tests how far the two crystals would react in time, or whether this interface could be grown. Other faces, endings or oxygen contents can give very different values."], "caution": "Some of these results are doubtful; see the notes after them.", "substrate": {"formula": "K2HgO2", "space_group": "I4/mmm", "lattice_lengths_A": [3.856, 3.856, 13.988], "face": "(001)", "cells_in_the_ending": 1, "outer_planes_before_relaxing": "K, O at 0.4 Å, Hg at 2.4 Å", "on_the_relaxed_bare_face": "each element's outermost atom lies at a depth of 0.0 Å for K, 0.4 Å for O and 2.4 Å for Hg", "hse06_gap_eV": 3.29, "r2scan_rvv10_gap_without_spin_orbit_coupling_eV": 2.36, "spin_orbit_coupling_included": true, "bare_ionisation_energy_eV": 3.84, "bare_electron_affinity_eV": 0.55}, "film": {"formula": "ZrRu", "space_group": "Pm-3m", "lattice_lengths_A": [3.254, 3.254, 3.254], "face": "(110)", "cells_in_the_ending": 1, "outer_planes_before_relaxing": "ZrRu, ZrRu at 2.3 Å", "on_the_relaxed_bare_face": "each element's outermost atom lies at a depth of 0.0 Å for Zr and 0.2 Å for Ru", "note": "The lattice lengths are the unstrained crystal's, and the bare levels the strained film's.", "bare_work_function_eV": 4.29}, "fit": "6 cells of ZrRu(110) on 6 of K₂HgO₂(001), with [1-12] along [010], in 89.2 Å² and 150 atoms; the film is strained by +2.6% and −3.2% in the plane and +0.1% along its normal", "values": {"electron_barrier_eV": 1.27, "hole_barrier_eV": 2.02, "work_of_separation_J_per_m2": 1.63, "shortest_distance_across_A": 2.06, "interface_dipole_eV": 2.47}, "standard_errors": {}, "definitions": {"electron_barrier_eV": "The substrate's conduction edge less the Fermi level.", "hole_barrier_eV": "The Fermi level less the substrate's valence edge.", "work_of_separation_J_per_m2": "The energy to part the interface into two relaxed slabs, with the film still strained.", "shortest_distance_across_A": "The shortest distance between an atom of the substrate and one of the film.", "interface_dipole_eV": "How far joining raises the film's levels against the substrate's, from where a common vacuum level puts them."}, "search": ["the learned potential PET-MAD, with D3's dispersion, relaxed 32 placings, and has a work of separation of 1.70 J/m² for this one", "K₂HgO₂ ends, before relaxing and in one cell of its face, in K, O at 0.4 Å, Hg at 2.4 Å", "ZrRu ends, before relaxing and in one cell of its face, in ZrRu, ZrRu at 2.3 Å"], "other_endings": [], "bonding": "shortest distance across 2.06 Å (Zr–O, the film's atom first); contacts within 1.17 times their covalent radii and 0.7 Å of both atoms' shortest: Zr–O 6.7 per nm² at 2.06–2.09 Å, Ru–O 2.2 per nm² at 2.24 Å, Ru–K 5.6 per nm² at 3.31–3.94 Å", "structure": {"cell_A": [[7.712, 0.0, 0.0], [0.0, 11.568, 0.0], [0.0, 0.0, 44.8]], "symbols": "K O Hg O K K O Hg O K K O Hg O K K O Hg O K K O Hg O K K O Hg O K K O Hg O K K O Hg O K K O Hg O K K O Hg O K K O Hg O K K O Hg O K K O Hg O K K O Hg O K K O Hg O K K O Hg O K K O Hg O K K O Hg O K Zr Ru Zr Ru Zr Ru Zr Ru Zr Ru Zr Ru Zr Ru Zr Ru Zr Ru Zr Ru Zr Ru Zr Ru Zr Ru Zr Ru Zr Ru Zr Ru Zr Ru Zr Ru Zr Ru Zr Ru Zr Ru Zr Ru Zr Ru Zr Ru Zr Ru Zr Ru Zr Ru Zr Ru Zr Ru Zr Ru", "substrate_atoms": 90, "positions_from_the_learned_potential_A": [[1.93, 1.93, 6.96], [3.86, 3.86, 7.38], [0.0, 0.0, 9.35], [7.71, 11.57, 11.32], [1.93, 1.93, 11.71], [0.0, 0.0, 13.95], [1.93, 1.93, 14.34], [1.93, 1.93, 16.32], [1.93, 1.93, 18.31], [0.0, 0.0, 18.7], [1.93, 1.93, 20.94], [3.88, 3.95, 21.17], [7.65, 11.54, 23.28], [7.47, 10.98, 27.4], [1.88, 1.9, 25.25], [1.93, 5.79, 6.96], [3.86, 7.72, 7.38], [0.0, 3.86, 9.35], [7.71, 3.86, 11.32], [1.93, 5.78, 11.71], [0.0, 3.86, 13.95], [1.93, 5.78, 14.34], [1.93, 5.78, 16.32], [1.93, 5.78, 18.31], [0.0, 3.86, 18.7], [1.93, 5.78, 20.94], [3.79, 7.74, 21.99], [7.64, 3.87, 23.23], [7.61, 3.8, 25.22], [2.1, 5.14, 25.73], [1.93, 9.64, 6.96], [3.86, 0.0, 7.38], [0.0, 7.71, 9.35], [7.71, 7.71, 11.32], [1.93, 9.64, 11.71], [0.0, 7.71, 13.95], [1.93, 9.64, 14.34], [1.93, 9.64, 16.32], [1.93, 9.64, 18.31], [0.0, 7.71, 18.7], [1.93, 9.64, 20.94], [3.87, 11.5, 21.27], [0.3, 7.5, 23.93], [0.36, 7.22, 25.97], [1.75, 10.19, 25.7], [5.79, 1.93, 6.96], [0.01, 3.86, 7.38], [3.86, 0.0, 9.35], [3.85, 11.57, 11.32], [5.78, 1.93, 11.71], [3.86, 0.0, 13.95], [5.78, 1.93, 14.34], [5.78, 1.93, 16.32], [5.78, 1.93, 18.31], [3.86, 0.0, 18.7], [5.78, 1.93, 20.94], [7.7, 3.93, 21.27], [3.9, 0.01, 23.23], [3.89, 0.07, 25.21], [5.77, 1.92, 25.68], [5.79, 5.79, 6.96], [0.01, 7.72, 7.38], [3.86, 3.86, 9.35], [3.85, 3.86, 11.32], [5.78, 5.78, 11.71], [3.86, 3.86, 13.95], [5.78, 5.78, 14.34], [5.78, 5.78, 16.32], [5.78, 5.78, 18.31], [3.86, 3.86, 18.7], [5.78, 5.78, 20.94], [0.07, 7.69, 22.01], [3.88, 3.88, 23.29], [4.21, 4.41, 27.4], [5.71, 5.69, 25.53], [5.79, 9.64, 6.96], [0.01, 0.0, 7.38], [3.86, 7.71, 9.35], [3.85, 7.71, 11.32], [5.78, 9.64, 11.71], [3.86, 7.71, 13.95], [5.78, 9.64, 14.34], [5.78, 9.64, 16.32], [5.78, 9.64, 18.31], [3.86, 7.71, 18.7], [5.78, 9.64, 20.94], [7.7, 11.47, 21.17], [3.6, 7.9, 23.92], [3.58, 8.17, 25.96], [5.83, 9.79, 25.52], [0.7, 6.73, 37.84], [3.27, 5.76, 37.6], [1.99, 4.8, 35.53], [1.98, 7.69, 35.51], [0.7, 6.73, 33.19], [3.27, 5.77, 33.19], [1.91, 4.89, 30.79], [1.98, 7.69, 30.86], [0.55, 7.0, 28.0], [3.22, 5.86, 28.74], [0.7, 0.95, 37.84], [3.27, 11.55, 37.6], [1.99, 10.59, 35.53], [1.98, 1.91, 35.51], [0.7, 0.95, 33.19], [3.27, 11.55, 33.19], [2.06, 10.5, 30.79], [1.98, 1.91, 30.91], [0.68, 0.9, 28.56], [3.26, 0.02, 28.73], [3.28, 8.66, 37.84], [5.85, 7.69, 37.6], [4.56, 6.73, 35.53], [4.55, 9.62, 35.51], [3.27, 8.66, 33.19], [5.84, 7.69, 33.19], [4.5, 6.79, 30.86], [4.59, 9.62, 30.92], [3.41, 8.39, 27.99], [5.84, 7.7, 28.81], [3.28, 2.88, 37.84], [5.85, 1.91, 37.6], [4.56, 0.95, 35.53], [4.55, 3.84, 35.51], [3.27, 2.87, 33.19], [5.84, 1.91, 33.19], [4.52, 0.95, 30.91], [4.53, 3.86, 30.88], [3.29, 2.92, 28.56], [5.84, 1.91, 28.94], [5.85, 10.59, 37.84], [0.7, 9.62, 37.6], [7.13, 8.66, 35.53], [7.13, 11.55, 35.51], [5.84, 10.59, 33.19], [0.7, 9.62, 33.19], [7.18, 8.6, 30.87], [7.15, 11.52, 30.88], [5.83, 10.61, 28.65], [0.76, 9.53, 28.74], [5.85, 4.8, 37.84], [0.7, 3.84, 37.6], [7.13, 2.88, 35.53], [7.13, 5.76, 35.51], [5.84, 4.8, 33.19], [0.7, 3.84, 33.19], [7.16, 2.88, 30.91], [7.08, 5.76, 30.92], [5.86, 4.77, 28.64], [0.71, 3.8, 28.74]], "relaxed_positions_A": [[1.93, 1.93, 6.96], [3.86, 3.86, 7.38], [0.0, 0.0, 9.35], [7.71, 11.57, 11.32], [1.93, 1.93, 11.71], [0.0, 0.0, 13.95], [1.93, 1.93, 14.34], [1.93, 1.93, 16.32], [1.93, 1.93, 18.31], [0.0, 0.0, 18.7], [1.93, 1.93, 20.94], [3.87, 3.93, 21.16], [7.66, 11.53, 23.28], [7.47, 11.0, 27.44], [1.91, 1.92, 25.25], [1.93, 5.79, 6.96], [3.86, 7.72, 7.38], [0.0, 3.86, 9.35], [7.71, 3.86, 11.32], [1.93, 5.78, 11.71], [0.0, 3.86, 13.95], [1.93, 5.78, 14.34], [1.93, 5.78, 16.32], [1.93, 5.78, 18.31], [0.0, 3.86, 18.7], [1.93, 5.78, 20.94], [3.79, 7.76, 22.03], [7.66, 3.86, 23.17], [7.65, 3.78, 25.14], [2.11, 5.15, 25.74], [1.93, 9.64, 6.96], [3.86, 0.0, 7.38], [0.0, 7.71, 9.35], [7.71, 7.71, 11.32], [1.93, 9.64, 11.71], [0.0, 7.71, 13.95], [1.93, 9.64, 14.34], [1.93, 9.64, 16.32], [1.93, 9.64, 18.31], [0.0, 7.71, 18.7], [1.93, 9.64, 20.94], [3.87, 11.49, 21.21], [0.27, 7.47, 23.98], [0.35, 7.18, 26.02], [1.77, 10.21, 25.73], [5.79, 1.93, 6.96], [0.01, 3.86, 7.38], [3.86, 0.0, 9.35], [3.85, 11.57, 11.32], [5.78, 1.93, 11.71], [3.86, 0.0, 13.95], [5.78, 1.93, 14.34], [5.78, 1.93, 16.32], [5.78, 1.93, 18.31], [3.86, 0.0, 18.7], [5.78, 1.93, 20.94], [7.7, 3.94, 21.22], [3.89, 0.0, 23.17], [3.9, 0.09, 25.14], [5.77, 1.94, 25.65], [5.79, 5.79, 6.96], [0.01, 7.72, 7.38], [3.86, 3.86, 9.35], [3.85, 3.86, 11.32], [5.78, 5.78, 11.71], [3.86, 3.86, 13.95], [5.78, 5.78, 14.34], [5.78, 5.78, 16.32], [5.78, 5.78, 18.31], [3.86, 3.86, 18.7], [5.78, 5.78, 20.94], [0.07, 7.66, 22.05], [3.91, 3.9, 23.28], [4.19, 4.39, 27.44], [5.75, 5.65, 25.53], [5.79, 9.64, 6.96], [0.01, 0.0, 7.38], [3.86, 7.71, 9.35], [3.85, 7.71, 11.32], [5.78, 9.64, 11.71], [3.86, 7.71, 13.95], [5.78, 9.64, 14.34], [5.78, 9.64, 16.32], [5.78, 9.64, 18.31], [3.86, 7.71, 18.7], [5.78, 9.64, 20.94], [7.7, 11.49, 21.16], [3.63, 7.94, 23.96], [3.59, 8.22, 26.01], [5.81, 9.83, 25.51], [0.7, 6.73, 37.86], [3.27, 5.76, 37.61], [1.99, 4.8, 35.54], [1.98, 7.69, 35.53], [0.69, 6.73, 33.21], [3.26, 5.76, 33.21], [1.94, 4.87, 30.82], [1.98, 7.69, 30.91], [0.58, 6.95, 28.06], [3.17, 5.88, 28.76], [0.7, 0.94, 37.86], [3.27, 11.54, 37.61], [1.99, 10.59, 35.54], [1.98, 1.9, 35.53], [0.69, 0.94, 33.21], [3.26, 11.55, 33.21], [2.02, 10.51, 30.83], [1.98, 1.91, 30.95], [0.67, 0.9, 28.59], [3.26, 0.03, 28.78], [3.27, 8.66, 37.86], [5.84, 7.69, 37.61], [4.56, 6.73, 35.54], [4.55, 9.62, 35.53], [3.26, 8.65, 33.21], [5.84, 7.69, 33.21], [4.51, 6.77, 30.88], [4.57, 9.62, 30.96], [3.37, 8.44, 28.05], [5.83, 7.69, 28.82], [3.27, 2.87, 37.86], [5.84, 1.9, 37.61], [4.56, 0.95, 35.54], [4.55, 3.83, 35.53], [3.26, 2.87, 33.21], [5.84, 1.91, 33.21], [4.52, 0.94, 30.94], [4.54, 3.86, 30.93], [3.28, 2.91, 28.59], [5.83, 1.91, 28.96], [5.84, 10.58, 37.86], [0.7, 9.62, 37.61], [7.13, 8.66, 35.54], [7.12, 11.54, 35.53], [5.84, 10.58, 33.21], [0.69, 9.62, 33.21], [7.16, 8.61, 30.88], [7.13, 11.53, 30.93], [5.84, 10.6, 28.68], [0.78, 9.5, 28.76], [5.84, 4.8, 37.86], [0.7, 3.83, 37.61], [7.13, 2.87, 35.54], [7.12, 5.76, 35.53], [5.84, 4.8, 33.21], [0.69, 3.83, 33.21], [7.15, 2.88, 30.94], [7.1, 5.76, 30.96], [5.83, 4.78, 28.67], [0.69, 3.78, 28.78]], "largest_force_eV_per_A": 0.04}, "notes_on_the_results": {"warnings": ["The joined cell has rearranged, moving an atom of O in K₂HgO₂ by 2.2 Å, and another search could end elsewhere.", "The crystals have begun to react or mix, and the values include that. These atoms have lost at least half of their shortest bonds to their own crystal, and are bonded to the other: 2 O of K₂HgO₂ (from Hg to Zr) and 1 K of K₂HgO₂ (from O to Zr)."]}, "run_times": ["structure search with the learned potential PET-MAD and D3 (150 atoms): 433 s on 16 vCPUs (AMD EPYC).", "r²SCAN+rVV10 potentials and edges of a bulk crystal in our DFT code (5 atoms): 7 s on 16 vCPUs (AMD EPYC).", "HSE06 band edges of a bulk crystal in our DFT code (5 atoms): 10 s on 16 vCPUs (AMD EPYC).", "r²SCAN+rVV10 relaxation of a slab in our DFT code, 3 runs (60 to 150 atoms): 36 to 606 s each on 16 vCPUs (AMD EPYC, Intel Xeon).", "r²SCAN+rVV10 single point of a slab in our DFT code (150 atoms): 243 s on 60 vCPUs (Intel Xeon).", "r²SCAN+rVV10 single point of a slab in our DFT code, 2 runs (60 to 90 atoms): 44 to 63 s each on 16 vCPUs (Intel Xeon)."]}